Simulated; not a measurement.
{"material": "C2/c Y₂SiO₅(10-1) on P6₃/mmc InGaO₃(10-10)", "family": "junctions of semiconductors and insulators", "design": {"substrate": "InGaO3", "film": "Y2SiO5", "fit": 1}, "method": "One abrupt interface between two stoichiometric slabs in vacuum, at 0 K, with the film strained to the substrate. Indices are on the axes of each space group's standard setting. Each crystal was relaxed beforehand in r²SCAN+rVV10 in VASP. The learned potential PET-MAD ranked its faces and endings, and with D3 chose the arrangement, and but for magnetic metals and some other magnets set the film's thinning and inner displacements and each slab's far face, which DFT holds as they are. r²SCAN+rVV10 in our DFT code (PAW, 480 eV, dipole correction) relaxed up to 6 Å on each side of the interface, and the same atoms of each slab alone, for up to three pairs of endings. The values are those of the pair with the highest work of separation less the cost of its two cuts, which is the potential's less what the bare slabs gain in DFT. Band edges are those of the unstrained bulk crystals in HSE06, plus any spin–orbit shift from r²SCAN in VASP, lined up by the atoms' potentials in each slab's middle, and followed to the interface along any field there.", "check_against_measurements": {"summary": "The valence offsets were compared with published measurements on 103 pairs, whatever face was measured, and the conduction offsets on 40, many of them derived from measured gaps. They were 0.91 and 0.93 eV off (root mean square). Half of the valence offsets were within 0.38 eV, but 19 missed by over 1 eV, and the worst by 3.9 eV. Sorted afterwards, those with a face that is said to be made neutral by a partly filled plane, or with a warning of a field, did no better than predicting no change, and those with a gap of over 6 eV were about 1.2 eV off. The work and the dipole are unchecked. About a fifth of the library was added after this comparison: most of its magnets, ordered alloys and semimetals, every crystal of over 24 atoms, and those with Pr, Nd or a noble gas.", "properties": {"valence offset": {"bar": "missed, with a mean error in a change of 0.92 eV, against a bar of 0.35 and 1.76 for predicting no change", "least_change_taken_as_resolved": "0.95 eV"}, "conduction offset": {"bar": "missed, with a mean error in a change of 0.70 eV, against a bar of 0.35 and 1.42 for predicting no change", "least_change_taken_as_resolved": "0.95 eV"}}}, "known_limit": "Our DFT code often warns that a k-mesh, which is shifted off Γ, lacks the crystal's symmetry. For 107 bulk crystals with that warning, the HSE06 gaps were within 0.1 eV of VASP's. Its effect on the slabs is untested.", "warnings": ["Only those faces of Y₂SiO₅ that have small cells were tried, so it may have one of lower energy.", "Nothing tests how far the two crystals would react in time, or whether this interface could be grown. Other faces, endings or oxygen contents can give very different values."], "caution": "Some of these results are doubtful; see the notes after them.", "substrate": {"formula": "InGaO3", "space_group": "P6_3/mmc", "lattice_lengths_A": [3.322, 3.322, 12.027], "face": "(10-10)", "cells_in_the_ending": 1, "outer_planes_before_relaxing": "GaO₂, In₂O₂ at 1.0 Å, GaO₂ at 1.9 Å, GaO₂ at 2.9 Å", "on_the_relaxed_bare_face": "each element's outermost atom lies at a depth of 0.0 Å for O, 0.3 Å for Ga and 1.0 Å for In", "hse06_gap_eV": 3.3, "r2scan_rvv10_gap_without_spin_orbit_coupling_eV": 2.19, "spin_orbit_coupling_included": true, "bare_ionisation_energy_eV": 7.41, "bare_electron_affinity_eV": 4.11}, "film": {"formula": "Y2SiO5", "space_group": "C2/c", "lattice_lengths_A": [14.412, 6.704, 10.377], "face": "(10-1)", "cells_in_the_ending": 1, "outer_planes_before_relaxing": "O₄, Y₂ at 0.4 Å, Si₂O₂ at 1.0 Å, Y₂O₂ at 1.7 Å", "on_the_relaxed_bare_face": "each element's outermost atom lies at a depth of 0.0 Å for O, 0.8 Å for Y and 0.8 Å for Si", "note": "The lattice lengths are the unstrained crystal's, and the bare levels the strained film's.", "hse06_gap_eV": 6.56, "r2scan_rvv10_gap_without_spin_orbit_coupling_eV": 5.42, "spin_orbit_coupling_included": true, "bare_ionisation_energy_eV": 8.4, "bare_electron_affinity_eV": 1.84}, "fit": "1 cell of Y₂SiO₅(10-1) on 2 of InGaO₃(10-10), with [010] along [1-210], in 79.9 Å² and 268 atoms; the film is strained by −0.9% and −3.7% in the plane and +1.6% along its normal", "values": {"valence_offset_eV": 0.02, "conduction_offset_eV": 3.29, "work_of_separation_J_per_m2": 1.21, "shortest_distance_across_A": 1.88, "interface_dipole_eV": 1.01, "alignment": "between types I and II, as the two valence edges are nearly level"}, "standard_errors": {}, "definitions": {"valence_offset_eV": "The film's valence edge less the substrate's.", "conduction_offset_eV": "The film's conduction edge less the substrate's.", "work_of_separation_J_per_m2": "The energy to part the interface into two relaxed slabs, with the film still strained.", "shortest_distance_across_A": "The shortest distance between an atom of the substrate and one of the film.", "interface_dipole_eV": "How far joining raises the film's levels against the substrate's, from where a common vacuum level puts them."}, "search": ["the learned potential PET-MAD, with D3's dispersion, relaxed 32 placings of 2 pairs of endings, and has a work of separation of 1.22 J/m² for this one", "InGaO₃ ends, before relaxing and in one cell of its face, in GaO₂, In₂O₂ at 1.0 Å, GaO₂ at 1.9 Å, GaO₂ at 2.9 Å", "Y₂SiO₅ ends, before relaxing and in one cell of its face, in O₄, Y₂ at 0.4 Å, Si₂O₂ at 1.0 Å, Y₂O₂ at 1.7 Å"], "other_endings": ["in the same DFT with Y₂SiO₅ ending in O₂, Y₂O₂ at 0.4 Å, Si₂O₂ at 1.2 Å, Y₂O₂ at 1.8 Å, which ranks 0.64 J/m² behind: valence offset +0.12 eV, conduction offset +3.39 eV, dipole +0.01 eV and work of separation 0.74 J/m², with a bare ionisation energy of 7.30 eV for Y₂SiO₅ and O–Ga nearest across (its joined cell's furthest atom, of Ga, moved 0.56 Å)"], "bonding": "shortest distance across 1.88 Å (O–Ga, the film's atom first); contacts within 1.17 times their covalent radii and 0.7 Å of both atoms' shortest: O–Ga 2.5 per nm² at 1.88–1.91 Å, Si–O 1.3 per nm² at 1.91 Å, O–In 2.5 per nm² at 2.11–2.22 Å, Y–O 5.0 per nm² at 2.32–2.59 Å", "structure": {"cell_A": [[6.643, 0.0, 0.0], [0.0, 12.027, 0.0], [0.0, 0.0, 53.76]], "symbols": "Ga O O In In O O Ga O O Ga O O In In O O Ga O O Ga O O In In O O Ga O O Ga O O In In O O Ga O O Ga O O In In O O Ga O O Ga O O In In O O Ga O O Ga O O In In O O Ga O O Ga O O In In O O Ga O O Ga O O In In O O Ga O O Ga O O In In O O Ga O O Ga O O In In O O Ga O O Ga O O In In O O Ga O O Ga O O In In O O Ga O O Ga O O In In O O Ga O O O O O O Y Y O O Si Si Y Y O O O O O O O O Y Y Si Si O O Y Y O O O O O O O O Y Y O O Si Si Y Y O O O O O O O O Y Y Si Si O O Y Y O O O O O O O O Y Y O O Si Si Y Y O O O O O O O O Y Y Si Si O O Y Y O O O O O O O O Y Y O O Si Si Y Y O O O O O O O O Y Y Si Si O O Y Y O O O O", "substrate_atoms": 140, "positions_from_the_learned_potential_A": [[1.66, 3.0, 7.06], [1.66, 1.18, 6.71], [1.67, 4.82, 6.71], [0.0, 0.19, 7.75], [0.0, 5.81, 7.75], [6.64, 9.02, 7.84], [0.0, 3.01, 7.94], [1.66, 9.02, 8.6], [1.66, 11.14, 8.58], [1.66, 6.9, 8.58], [0.0, 3.01, 9.83], [0.0, 1.07, 9.75], [0.0, 4.95, 9.75], [1.66, 11.98, 10.62], [1.66, 6.06, 10.62], [1.66, 9.02, 10.57], [1.66, 3.01, 10.69], [6.64, 9.02, 11.55], [0.0, 10.97, 11.59], [0.0, 7.07, 11.58], [1.66, 3.01, 12.55], [1.66, 1.05, 12.55], [1.66, 4.96, 12.55], [0.0, 0.0, 13.51], [0.0, 6.01, 13.51], [0.0, 9.02, 13.51], [0.0, 3.01, 13.51], [1.66, 9.02, 14.47], [1.66, 10.98, 14.47], [1.66, 7.07, 14.47], [0.0, 3.01, 15.43], [0.0, 1.05, 15.43], [0.0, 4.96, 15.43], [1.66, 0.0, 16.39], [1.66, 6.01, 16.39], [1.66, 9.02, 16.39], [1.66, 3.01, 16.39], [3.32, 9.02, 17.35], [3.32, 10.98, 17.35], [3.32, 7.07, 17.35], [1.66, 3.01, 18.31], [1.66, 1.05, 18.31], [1.66, 4.96, 18.31], [0.0, 0.0, 19.26], [0.0, 6.01, 19.26], [0.0, 9.02, 19.26], [0.0, 3.01, 19.26], [1.66, 9.02, 20.22], [1.66, 10.98, 20.22], [1.66, 7.07, 20.22], [6.64, 3.0, 21.2], [0.01, 1.05, 21.18], [6.63, 4.95, 21.19], [1.66, 0.02, 22.14], [1.66, 5.99, 22.11], [1.66, 9.04, 22.12], [1.67, 2.99, 22.18], [3.31, 9.05, 23.05], [3.34, 11.0, 23.13], [3.31, 7.11, 22.98], [1.65, 3.03, 24.11], [1.55, 1.03, 24.14], [1.8, 5.03, 24.06], [0.03, 11.66, 24.98], [6.62, 5.72, 24.95], [6.64, 9.15, 24.88], [0.0, 3.39, 24.94], [1.57, 8.93, 25.91], [1.82, 10.85, 25.87], [1.43, 7.01, 26.01], [4.98, 3.0, 7.06], [4.99, 1.18, 6.71], [4.99, 4.82, 6.71], [3.32, 0.19, 7.75], [3.32, 5.81, 7.75], [3.32, 9.02, 7.84], [3.32, 3.01, 7.94], [4.98, 9.02, 8.6], [4.99, 11.14, 8.58], [4.98, 6.9, 8.58], [3.32, 3.01, 9.83], [3.32, 1.07, 9.75], [3.32, 4.95, 9.75], [4.98, 11.98, 10.62], [4.98, 6.06, 10.62], [4.98, 9.02, 10.57], [4.98, 3.01, 10.69], [3.32, 9.02, 11.55], [3.32, 10.97, 11.59], [3.32, 7.07, 11.58], [4.98, 3.01, 12.55], [4.98, 1.05, 12.55], [4.98, 4.96, 12.55], [3.32, 0.0, 13.51], [3.32, 6.01, 13.51], [3.32, 9.02, 13.51], [3.32, 3.01, 13.51], [4.98, 9.02, 14.47], [4.98, 10.98, 14.47], [4.98, 7.07, 14.47], [3.32, 3.01, 15.43], [3.32, 1.05, 15.43], [3.32, 4.96, 15.43], [4.98, 0.0, 16.39], [4.98, 6.01, 16.39], [4.98, 9.02, 16.39], [4.98, 3.01, 16.39], [6.64, 9.02, 17.35], [6.64, 10.98, 17.35], [6.64, 7.07, 17.35], [4.98, 3.01, 18.31], [4.98, 1.05, 18.31], [4.98, 4.96, 18.31], [3.32, 0.0, 19.26], [3.32, 6.01, 19.26], [3.32, 9.02, 19.26], [3.32, 3.01, 19.26], [4.98, 9.02, 20.22], [4.98, 10.98, 20.22], [4.98, 7.07, 20.22], [3.32, 3.01, 21.19], [3.32, 1.04, 21.2], [3.32, 4.95, 21.17], [4.99, 0.04, 22.14], [4.97, 6.01, 22.12], [4.97, 9.02, 22.12], [4.98, 2.95, 22.19], [0.0, 8.95, 22.98], [6.64, 10.95, 22.99], [6.64, 7.02, 23.11], [5.0, 3.04, 24.12], [5.11, 1.01, 24.19], [4.81, 5.02, 24.04], [3.33, 0.15, 24.99], [3.27, 6.26, 24.98], [3.31, 8.76, 24.97], [3.32, 2.96, 25.08], [5.03, 8.91, 25.79], [4.95, 10.86, 26.05], [5.15, 6.95, 25.95], [0.25, 8.33, 46.93], [0.29, 2.32, 46.94], [5.51, 5.93, 47.05], [1.67, 11.95, 47.04], [0.39, 10.38, 46.26], [0.14, 4.37, 46.26], [2.24, 4.87, 46.1], [4.93, 10.88, 46.1], [5.92, 7.25, 46.22], [1.24, 1.24, 46.21], [4.62, 0.89, 45.5], [2.54, 6.91, 45.49], [0.28, 6.62, 45.04], [0.23, 0.61, 45.04], [2.56, 1.87, 45.45], [4.61, 7.88, 45.46], [4.98, 3.09, 44.79], [2.18, 9.1, 44.79], [6.54, 9.98, 44.01], [0.63, 3.97, 44.02], [2.86, 3.82, 44.27], [4.31, 9.83, 44.27], [1.31, 9.43, 43.45], [5.85, 3.42, 43.45], [4.51, 11.98, 43.52], [2.65, 5.97, 43.52], [0.32, 6.13, 42.89], [0.2, 0.11, 42.9], [2.0, 10.73, 42.77], [5.16, 4.71, 42.77], [1.11, 8.22, 42.45], [6.05, 2.21, 42.44], [2.86, 3.52, 41.91], [4.3, 9.53, 41.91], [1.85, 1.08, 41.57], [5.31, 7.09, 41.58], [3.54, 5.64, 41.43], [3.62, 11.66, 41.43], [5.89, 11.92, 40.96], [1.27, 5.9, 40.96], [2.52, 2.36, 40.84], [4.64, 8.37, 40.85], [1.05, 8.02, 40.24], [6.12, 2.0, 40.24], [3.86, 1.75, 40.13], [3.3, 7.77, 40.13], [5.65, 8.83, 39.66], [1.51, 2.81, 39.66], [1.52, 10.1, 39.58], [5.65, 4.09, 39.58], [3.3, 5.15, 39.1], [3.86, 11.16, 39.1], [6.12, 10.91, 38.99], [1.05, 4.9, 38.99], [4.64, 4.54, 38.39], [2.52, 10.55, 38.39], [1.27, 7.01, 38.27], [5.89, 1.0, 38.27], [3.63, 1.25, 37.8], [3.54, 7.27, 37.8], [5.31, 5.82, 37.66], [1.85, 11.83, 37.66], [4.28, 3.38, 37.34], [2.88, 9.4, 37.34], [6.2, 10.61, 36.74], [0.96, 4.59, 36.74], [5.17, 8.17, 36.42], [1.99, 2.16, 36.43], [0.22, 0.7, 36.28], [0.3, 6.72, 36.28], [2.57, 6.98, 35.81], [4.59, 0.97, 35.81], [5.84, 9.45, 35.69], [1.32, 3.44, 35.7], [4.37, 3.08, 35.09], [2.8, 9.09, 35.09], [0.54, 8.84, 34.98], [6.62, 2.83, 34.99], [2.33, 3.89, 34.51], [4.83, 9.9, 34.51], [4.84, 5.17, 34.43], [2.33, 11.18, 34.43], [6.62, 0.21, 33.95], [0.54, 6.22, 33.95], [2.8, 5.97, 33.85], [4.37, 11.99, 33.85], [1.32, 11.63, 33.24], [5.84, 5.62, 33.24], [4.59, 2.08, 33.12], [2.57, 8.09, 33.12], [0.3, 8.35, 32.65], [0.22, 2.34, 32.65], [2.0, 0.88, 32.52], [5.18, 6.94, 32.54], [0.95, 10.48, 32.16], [6.11, 4.47, 32.14], [2.85, 5.72, 31.66], [4.46, 11.75, 31.68], [1.88, 3.29, 31.52], [5.37, 9.29, 31.14], [3.5, 7.83, 31.12], [3.62, 1.93, 31.25], [5.93, 2.14, 30.56], [1.23, 7.99, 30.54], [2.42, 4.55, 30.66], [4.57, 10.6, 30.59], [0.81, 9.99, 29.85], [5.88, 4.33, 29.75], [3.7, 3.91, 29.88], [3.14, 10.04, 30.05], [5.42, 11.01, 29.24], [1.34, 5.0, 29.55], [1.29, 11.86, 28.6], [5.94, 6.2, 28.35], [3.61, 6.97, 29.15], [3.57, 0.9, 29.37], [5.93, 1.19, 28.67], [1.48, 6.87, 28.38], [4.57, 6.85, 27.75], [2.35, 1.02, 28.31], [1.6, 9.07, 27.83], [5.34, 3.1, 27.92], [3.38, 3.49, 27.3], [3.44, 10.48, 27.8], [4.58, 8.58, 27.58], [1.55, 2.39, 28.18], [3.43, 5.68, 27.13], [3.33, 0.81, 27.01]], "relaxed_positions_A": [[1.66, 3.0, 7.06], [1.66, 1.18, 6.71], [1.67, 4.82, 6.71], [0.0, 0.19, 7.75], [0.0, 5.81, 7.75], [6.64, 9.02, 7.84], [0.0, 3.01, 7.94], [1.66, 9.02, 8.6], [1.66, 11.14, 8.58], [1.66, 6.9, 8.58], [0.0, 3.01, 9.83], [0.0, 1.07, 9.75], [0.0, 4.95, 9.75], [1.66, 11.98, 10.62], [1.66, 6.06, 10.62], [1.66, 9.02, 10.57], [1.66, 3.01, 10.69], [6.64, 9.02, 11.55], [0.0, 10.97, 11.59], [0.0, 7.07, 11.58], [1.66, 3.01, 12.55], [1.66, 1.05, 12.55], [1.66, 4.96, 12.55], [0.0, 0.0, 13.51], [0.0, 6.01, 13.51], [0.0, 9.02, 13.51], [0.0, 3.01, 13.51], [1.66, 9.02, 14.47], [1.66, 10.98, 14.47], [1.66, 7.07, 14.47], [0.0, 3.01, 15.43], [0.0, 1.05, 15.43], [0.0, 4.96, 15.43], [1.66, 0.0, 16.39], [1.66, 6.01, 16.39], [1.66, 9.02, 16.39], [1.66, 3.01, 16.39], [3.32, 9.02, 17.35], [3.32, 10.98, 17.35], [3.32, 7.07, 17.35], [1.66, 3.01, 18.31], [1.66, 1.05, 18.31], [1.66, 4.96, 18.31], [0.0, 0.0, 19.26], [0.0, 6.01, 19.26], [0.0, 9.02, 19.26], [0.0, 3.01, 19.26], [1.66, 9.02, 20.22], [1.66, 10.98, 20.22], [1.66, 7.07, 20.22], [6.64, 3.0, 21.21], [0.01, 1.06, 21.17], [6.63, 4.94, 21.19], [1.66, 0.03, 22.14], [1.66, 5.99, 22.12], [1.66, 9.04, 22.12], [1.67, 2.99, 22.18], [3.31, 9.04, 23.05], [3.34, 11.0, 23.13], [3.31, 7.1, 22.98], [1.65, 3.03, 24.13], [1.55, 1.04, 24.13], [1.8, 5.02, 24.05], [0.03, 11.67, 24.97], [6.63, 5.73, 24.96], [6.63, 9.14, 24.88], [0.0, 3.39, 24.94], [1.57, 8.93, 25.92], [1.81, 10.85, 25.86], [1.43, 7.01, 26.01], [4.98, 3.0, 7.06], [4.99, 1.18, 6.71], [4.99, 4.82, 6.71], [3.32, 0.19, 7.75], [3.32, 5.81, 7.75], [3.32, 9.02, 7.84], [3.32, 3.01, 7.94], [4.98, 9.02, 8.6], [4.99, 11.14, 8.58], [4.98, 6.9, 8.58], [3.32, 3.01, 9.83], [3.32, 1.07, 9.75], [3.32, 4.95, 9.75], [4.98, 11.98, 10.62], [4.98, 6.06, 10.62], [4.98, 9.02, 10.57], [4.98, 3.01, 10.69], [3.32, 9.02, 11.55], [3.32, 10.97, 11.59], [3.32, 7.07, 11.58], [4.98, 3.01, 12.55], [4.98, 1.05, 12.55], [4.98, 4.96, 12.55], [3.32, 0.0, 13.51], [3.32, 6.01, 13.51], [3.32, 9.02, 13.51], [3.32, 3.01, 13.51], [4.98, 9.02, 14.47], [4.98, 10.98, 14.47], [4.98, 7.07, 14.47], [3.32, 3.01, 15.43], [3.32, 1.05, 15.43], [3.32, 4.96, 15.43], [4.98, 0.0, 16.39], [4.98, 6.01, 16.39], [4.98, 9.02, 16.39], [4.98, 3.01, 16.39], [6.64, 9.02, 17.35], [6.64, 10.98, 17.35], [6.64, 7.07, 17.35], [4.98, 3.01, 18.31], [4.98, 1.05, 18.31], [4.98, 4.96, 18.31], [3.32, 0.0, 19.26], [3.32, 6.01, 19.26], [3.32, 9.02, 19.26], [3.32, 3.01, 19.26], [4.98, 9.02, 20.22], [4.98, 10.98, 20.22], [4.98, 7.07, 20.22], [3.32, 3.01, 21.2], [3.32, 1.05, 21.2], [3.32, 4.95, 21.16], [4.99, 0.05, 22.14], [4.96, 6.0, 22.13], [4.97, 9.02, 22.12], [4.97, 2.95, 22.19], [-0.0, 8.96, 22.99], [6.64, 10.95, 22.98], [6.64, 7.02, 23.1], [4.99, 3.04, 24.14], [5.11, 1.02, 24.18], [4.81, 5.01, 24.03], [3.32, 0.15, 25.0], [3.27, 6.25, 24.99], [3.3, 8.76, 24.97], [3.32, 2.96, 25.1], [5.03, 8.9, 25.79], [4.94, 10.86, 26.03], [5.15, 6.95, 25.94], [0.26, 8.32, 46.94], [0.3, 2.3, 46.94], [5.52, 5.92, 47.06], [1.68, 11.93, 47.04], [0.4, 10.36, 46.26], [0.15, 4.35, 46.27], [2.25, 4.86, 46.1], [4.94, 10.87, 46.1], [5.93, 7.23, 46.22], [1.25, 1.22, 46.21], [4.63, 0.88, 45.5], [2.55, 6.9, 45.5], [0.29, 6.61, 45.04], [0.24, 0.6, 45.04], [2.57, 1.85, 45.45], [4.62, 7.86, 45.46], [4.99, 3.07, 44.8], [2.19, 9.09, 44.79], [6.55, 9.97, 44.02], [0.64, 3.96, 44.02], [2.87, 3.81, 44.27], [4.32, 9.82, 44.27], [1.32, 9.42, 43.45], [5.86, 3.4, 43.45], [4.52, 11.97, 43.52], [2.66, 5.96, 43.52], [0.33, 6.11, 42.9], [0.21, 0.1, 42.9], [2.01, 10.71, 42.77], [5.17, 4.7, 42.78], [1.12, 8.2, 42.45], [6.06, 2.19, 42.45], [2.87, 3.5, 41.91], [4.31, 9.51, 41.91], [1.86, 1.07, 41.58], [5.32, 7.08, 41.58], [3.55, 5.63, 41.43], [3.64, 11.64, 41.43], [5.9, 11.9, 40.96], [1.28, 5.89, 40.96], [2.53, 2.35, 40.84], [4.65, 8.36, 40.85], [1.06, 8.0, 40.24], [6.13, 1.99, 40.24], [3.87, 1.74, 40.13], [3.31, 7.75, 40.14], [5.66, 8.81, 39.66], [1.52, 2.8, 39.66], [1.53, 10.09, 39.58], [5.66, 4.07, 39.58], [3.31, 5.13, 39.1], [3.87, 11.15, 39.1], [6.13, 10.9, 39.0], [1.06, 4.88, 39.0], [4.65, 4.52, 38.39], [2.53, 10.54, 38.39], [1.28, 7.0, 38.27], [5.9, 0.98, 38.27], [3.64, 1.24, 37.8], [3.55, 7.26, 37.8], [5.32, 5.8, 37.66], [1.86, 11.82, 37.66], [4.29, 3.37, 37.34], [2.89, 9.38, 37.34], [6.21, 10.59, 36.74], [0.97, 4.58, 36.75], [5.18, 8.16, 36.43], [2.0, 2.14, 36.43], [0.23, 0.69, 36.28], [0.31, 6.71, 36.28], [2.58, 6.97, 35.81], [4.6, 0.95, 35.81], [5.85, 9.44, 35.7], [1.33, 3.42, 35.7], [4.38, 3.07, 35.09], [2.81, 9.08, 35.09], [0.55, 8.83, 34.99], [6.64, 2.82, 34.99], [2.34, 3.88, 34.51], [4.84, 9.89, 34.51], [4.85, 5.15, 34.43], [2.34, 11.17, 34.43], [6.63, 0.2, 33.95], [0.55, 6.21, 33.95], [2.81, 5.96, 33.85], [4.38, 11.97, 33.85], [1.33, 11.62, 33.24], [5.86, 5.6, 33.24], [4.6, 2.06, 33.12], [2.58, 8.07, 33.12], [0.31, 8.33, 32.65], [0.23, 2.32, 32.65], [2.0, 0.87, 32.51], [5.2, 6.92, 32.53], [0.97, 10.46, 32.16], [6.12, 4.46, 32.14], [2.86, 5.71, 31.65], [4.48, 11.75, 31.67], [1.88, 3.28, 31.49], [5.38, 9.28, 31.14], [3.52, 7.82, 31.14], [3.63, 1.91, 31.26], [5.94, 2.12, 30.56], [1.24, 7.97, 30.52], [2.44, 4.54, 30.65], [4.59, 10.59, 30.59], [0.82, 9.98, 29.87], [5.92, 4.29, 29.75], [3.72, 3.91, 29.86], [3.15, 10.02, 30.05], [5.42, 11.0, 29.23], [1.37, 4.99, 29.53], [1.3, 11.84, 28.59], [5.96, 6.18, 28.34], [3.63, 6.96, 29.15], [3.57, 0.89, 29.35], [5.94, 1.17, 28.67], [1.49, 6.88, 28.41], [4.58, 6.84, 27.76], [2.35, 1.01, 28.31], [1.62, 9.07, 27.83], [5.35, 3.08, 27.92], [3.39, 3.49, 27.36], [3.45, 10.48, 27.82], [4.59, 8.57, 27.58], [1.53, 2.38, 28.19], [3.44, 5.68, 27.12], [3.31, 0.81, 27.0]], "largest_force_eV_per_A": 0.043}, "notes_on_the_results": {"warnings": ["The joined cell has rearranged, moving an atom of O in Y₂SiO₅ by 1.4 Å, and another search could end elsewhere."]}, "run_times": ["structure search with the learned potential PET-MAD and D3 (268 atoms): 1,315 s on 16 vCPUs (AMD EPYC).", "r²SCAN+rVV10 potentials and edges of a bulk crystal in our DFT code, 2 runs (10 to 32 atoms): 6 to 22 s each on 16 vCPUs (AMD EPYC, Intel Xeon).", "HSE06 band edges of a bulk crystal in our DFT code (10 atoms): 8 s on 16 vCPUs (AMD EPYC).", "HSE06 band edges of a bulk crystal in our DFT code (32 atoms): 7 s on 60 vCPUs (AMD EPYC).", "r²SCAN+rVV10 relaxation of a slab in our DFT code, 5 runs (128 to 268 atoms): 133 to 2,304 s each on 16 vCPUs (AMD EPYC, Intel Xeon).", "r²SCAN+rVV10 single point of a slab in our DFT code, 5 runs (128 to 268 atoms): 64 to 342 s each on 16 vCPUs (AMD EPYC, Intel Xeon)."]}